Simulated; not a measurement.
{"material": "R-3m KLaO₂(10-14) on P-3m1 La₂O₃(01-11)", "family": "junctions of semiconductors and insulators", "design": {"substrate": "La2O3", "film": "KLaO2", "fit": 1}, "method": "One abrupt interface between two stoichiometric slabs in vacuum, at 0 K, with the film strained to the substrate. Indices are on the axes of each space group's standard setting. Each crystal was relaxed beforehand in r²SCAN+rVV10 in VASP. The learned potential PET-MAD ranked its faces and endings, and with D3 chose the arrangement, and but for magnetic metals and some other magnets set the film's thinning and inner displacements and each slab's far face, which DFT holds as they are. r²SCAN+rVV10 in our DFT code (PAW, 480 eV, dipole correction) relaxed up to 6 Å on each side of the interface, and the same atoms of each slab alone, for up to three pairs of endings. The values are those of the pair with the highest work of separation less the cost of its two cuts, which is the potential's less what the bare slabs gain in DFT. Band edges are those of the unstrained bulk crystals in HSE06, plus any spin–orbit shift from r²SCAN in VASP, lined up by the atoms' potentials in each slab's middle, and followed to the interface along any field there.", "check_against_measurements": {"summary": "The valence offsets were compared with published measurements on 103 pairs, whatever face was measured, and the conduction offsets on 40, many of them derived from measured gaps. They were 0.91 and 0.93 eV off (root mean square). Half of the valence offsets were within 0.38 eV, but 19 missed by over 1 eV, and the worst by 3.9 eV. Sorted afterwards, those with a face that is said to be made neutral by a partly filled plane, or with a warning of a field, did no better than predicting no change, and those with a gap of over 6 eV were about 1.2 eV off. The work and the dipole are unchecked. About a fifth of the library was added after this comparison: most of its magnets, ordered alloys and semimetals, every crystal of over 24 atoms, and those with Pr, Nd or a noble gas.", "properties": {"valence offset": {"bar": "missed, with a mean error in a change of 0.92 eV, against a bar of 0.35 and 1.76 for predicting no change", "least_change_taken_as_resolved": "0.95 eV"}, "conduction offset": {"bar": "missed, with a mean error in a change of 0.70 eV, against a bar of 0.35 and 1.42 for predicting no change", "least_change_taken_as_resolved": "0.95 eV"}}}, "known_limit": "Our DFT code often warns that a k-mesh, which is shifted off Γ, lacks the crystal's symmetry. For 107 bulk crystals with that warning, the HSE06 gaps were within 0.1 eV of VASP's. Its effect on the slabs is untested.", "warnings": ["Nothing tests how far the two crystals would react in time, or whether this interface could be grown. Other faces, endings or oxygen contents can give very different values."], "substrate": {"formula": "La2O3", "space_group": "P-3m1", "lattice_lengths_A": [3.924, 3.924, 6.077], "face": "(01-11)", "cells_in_the_ending": 1, "outer_planes_before_relaxing": "O, LaO at 0.8 Å, La at 1.2 Å, O at 1.9 Å", "on_the_relaxed_bare_face": "each element's outermost atom lies at a depth of 0.0 Å for O and 0.6 Å for La", "hse06_gap_eV": 5.27, "r2scan_rvv10_gap_without_spin_orbit_coupling_eV": 4.18, "spin_orbit_coupling_included": true, "bare_ionisation_energy_eV": 5.92, "bare_electron_affinity_eV": 0.65}, "film": {"formula": "KLaO2", "space_group": "R-3m", "lattice_lengths_A": [3.703, 3.703, 18.497], "face": "(10-14)", "cells_in_the_ending": 1, "outer_planes_before_relaxing": "KLaO, O at 0.4 Å, KLaO at 2.8 Å", "on_the_relaxed_bare_face": "each element's outermost atom lies at a depth of 0.0 Å for K, 0.1 Å for O and 0.1 Å for La", "note": "The lattice lengths are the unstrained crystal's, and the bare levels the strained film's.", "hse06_gap_eV": 5.13, "r2scan_rvv10_gap_without_spin_orbit_coupling_eV": 4.18, "spin_orbit_coupling_included": true, "bare_ionisation_energy_eV": 4.65, "bare_electron_affinity_eV": -0.48}, "fit": "4 cells of KLaO₂(10-14) on 4 of La₂O₃(01-11), with [1-210] along [1-213], in 109.3 Å² and 252 atoms; the film is strained by +1.8% and −3.4% in the plane and +0.8% along its normal", "values": {"valence_offset_eV": 0.14, "conduction_offset_eV": -0.0, "work_of_separation_J_per_m2": 0.86, "shortest_distance_across_A": 2.37, "interface_dipole_eV": -1.13, "alignment": "between types I and II, as the two conduction edges are nearly level"}, "standard_errors": {}, "definitions": {"valence_offset_eV": "The film's valence edge less the substrate's.", "conduction_offset_eV": "The film's conduction edge less the substrate's.", "work_of_separation_J_per_m2": "The energy to part the interface into two relaxed slabs, with the film still strained.", "shortest_distance_across_A": "The shortest distance between an atom of the substrate and one of the film.", "interface_dipole_eV": "How far joining raises the film's levels against the substrate's, from where a common vacuum level puts them."}, "search": ["the learned potential PET-MAD, with D3's dispersion, relaxed 32 placings, and has a work of separation of 0.91 J/m² for this one", "La₂O₃ ends, before relaxing and in one cell of its face, in O, LaO at 0.8 Å, La at 1.2 Å, O at 1.9 Å", "KLaO₂ ends, before relaxing and in one cell of its face, in KLaO, O at 0.4 Å, KLaO at 2.8 Å"], "other_endings": [], "bonding": "shortest distance across 2.37 Å (La–O, the film's atom first); contacts within 1.17 times their covalent radii and 0.7 Å of both atoms' shortest: La–O 3.7 per nm² at 2.37–2.65 Å, K–O 3.7 per nm² at 2.47–2.93 Å, O–La 4.6 per nm² at 2.50–2.84 Å, K–La 0.9 per nm² at 3.45 Å", "structure": {"cell_A": [[-1.962, 6.963, 0.0], [-13.734, -6.963, 0.0], [0.0, 0.0, 51.2]], "symbols": "O La O La O O La O La O O La O La O O La O La O O La O La O O La O La O O La O La O O La O La O O La O La O O La O La O O La O La O O La O La O O La O La O O La O La O O La O La O O La O La O O La O La O O La O La O O La O La O O La O La O O La O La O O La O La O O La O La O O La O La O O La O La O O La O La O O La O La O O La O La O O K La O O K La O O K La O O K La O O K La O O K La O O K La O O K La O O K La O O K La O O K La O O K La O O K La O O K La O O K La O O K La O O K La O O K La O O K La O O K La O O K La O O K La O O K La O O K La O O K La O O K La O O K La O O K La O", "substrate_atoms": 140, "positions_from_the_learned_potential_A": [[-7.85, -1.0, 6.79], [-5.89, -2.13, 7.37], [-9.81, 2.83, 7.8], [-7.85, 1.05, 7.93], [-9.81, -0.06, 8.58], [-5.89, -2.62, 9.64], [-7.85, -3.78, 10.27], [-7.85, 1.31, 10.48], [-5.89, -0.53, 10.86], [-7.85, -1.65, 11.5], [-9.81, 2.65, 12.59], [-7.85, 1.53, 13.26], [-5.89, -0.33, 13.52], [-7.85, -2.18, 13.78], [-7.85, 3.65, 14.45], [-7.85, 0.99, 15.56], [-5.89, -0.13, 16.23], [-7.85, -1.99, 16.49], [-7.85, 3.12, 16.75], [-9.81, 1.99, 17.42], [-5.89, -0.66, 18.53], [-7.85, -1.79, 19.19], [-7.85, 3.32, 19.45], [-9.81, 1.46, 19.72], [-7.85, 0.34, 20.38], [-7.81, -2.27, 21.53], [-7.83, 3.53, 22.16], [-9.83, 1.79, 22.47], [-7.78, -0.16, 22.67], [-5.83, -1.31, 23.47], [-7.7, 2.91, 24.43], [-9.87, 1.94, 24.91], [-11.9, 0.55, 25.63], [-5.67, -2.11, 25.72], [-7.74, -3.02, 26.17], [-3.93, -1.0, 6.79], [-3.93, 4.84, 7.37], [-5.88, 2.83, 7.8], [-3.93, 1.05, 7.93], [-5.89, -0.06, 8.58], [-3.92, 4.35, 9.64], [-5.89, 3.18, 10.27], [-3.93, 1.31, 10.48], [-1.96, -0.53, 10.86], [-3.92, -1.65, 11.5], [-5.89, 2.65, 12.59], [-3.92, 1.53, 13.26], [-1.96, -0.33, 13.52], [-5.89, 4.78, 13.78], [-3.92, 3.65, 14.45], [-3.92, 0.99, 15.56], [-1.96, -0.13, 16.23], [-3.92, -1.99, 16.49], [-3.92, 3.12, 16.75], [-5.89, 1.99, 17.42], [-1.96, -0.66, 18.53], [-3.92, -1.79, 19.19], [-3.92, 3.32, 19.45], [-5.89, 1.46, 19.72], [-3.92, 0.34, 20.38], [-5.9, 4.67, 21.5], [-3.94, 3.48, 22.14], [-5.88, 1.59, 22.33], [-3.92, -0.18, 22.66], [-3.96, 5.58, 23.34], [-3.92, 2.77, 24.37], [-5.89, 1.58, 25.25], [-8.04, 0.15, 25.2], [-3.85, 5.03, 25.6], [-5.67, 3.66, 26.22], [-1.96, 5.97, 6.79], [-13.74, -2.13, 7.37], [-1.96, 2.83, 7.8], [-13.74, -5.92, 7.93], [-1.96, -0.06, 8.58], [-13.73, -2.62, 9.64], [-1.96, 3.18, 10.27], [-13.74, -5.66, 10.48], [-13.73, -0.53, 10.86], [-1.96, 5.31, 11.5], [-1.96, 2.65, 12.59], [-13.73, -5.44, 13.26], [-13.73, -0.33, 13.52], [-1.96, 4.78, 13.78], [-13.73, -3.31, 14.45], [-13.73, -5.97, 15.56], [-13.73, -0.13, 16.23], [-1.96, 4.98, 16.49], [-13.73, -3.84, 16.75], [-1.96, 1.99, 17.42], [-13.73, -0.66, 18.53], [-1.96, 5.17, 19.19], [-13.73, -3.65, 19.45], [-1.96, 1.46, 19.72], [-13.73, -6.63, 20.38], [-1.97, 4.64, 21.51], [-13.72, -3.41, 22.15], [-1.91, 1.63, 22.49], [-1.99, 6.79, 22.69], [-13.73, -1.24, 23.35], [-13.73, -3.87, 24.43], [-1.91, 1.89, 25.05], [-3.81, -0.14, 25.68], [-13.81, -1.65, 25.66], [-1.93, 3.95, 26.16], [-11.77, -1.0, 6.79], [-9.82, -2.13, 7.37], [-11.77, -4.13, 7.8], [-11.77, 1.05, 7.93], [-13.73, -0.06, 8.58], [-9.81, -2.62, 9.64], [-11.77, -3.78, 10.27], [-11.77, 1.31, 10.48], [-9.81, -0.53, 10.86], [-11.77, -1.65, 11.5], [-11.77, -4.31, 12.59], [-11.77, 1.53, 13.26], [-9.81, -0.33, 13.52], [-11.77, -2.18, 13.78], [-9.81, -3.31, 14.45], [-11.77, 0.99, 15.56], [-9.81, -0.13, 16.23], [-11.77, -1.99, 16.49], [-9.81, -3.84, 16.75], [-11.77, -4.97, 17.42], [-9.81, -0.66, 18.53], [-11.77, -1.79, 19.19], [-9.81, -3.65, 19.45], [-11.77, -5.5, 19.72], [-11.77, 0.34, 20.38], [-11.81, -2.23, 21.49], [-9.85, -3.35, 22.11], [-11.74, -5.22, 22.36], [-11.84, -0.1, 22.64], [-9.86, -1.18, 23.3], [-9.82, -3.79, 24.38], [-11.8, -4.8, 25.25], [-0.11, 0.07, 25.28], [-9.59, -1.7, 25.54], [-11.68, -2.58, 26.09], [-13.56, -4.5, 44.3], [-11.89, -2.35, 44.41], [-8.12, -1.4, 44.24], [-9.25, -3.58, 44.06], [-9.38, 2.02, 41.89], [-13.13, -4.5, 41.62], [-9.49, -3.63, 41.68], [-11.52, -2.3, 41.43], [-9.66, -3.67, 39.2], [-8.03, -1.46, 39.0], [-11.72, -2.33, 39.0], [-12.79, -4.47, 38.79], [-12.92, 1.13, 36.54], [-9.34, -3.63, 36.34], [-13.02, -4.5, 36.34], [-1.34, 3.8, 36.14], [-13.24, -4.52, 33.88], [-11.62, -2.31, 33.68], [-7.94, -1.44, 33.68], [-9.01, -3.58, 33.48], [-9.08, 1.94, 31.21], [-12.81, -4.64, 31.09], [-9.18, -3.73, 31.01], [-11.28, -2.43, 30.89], [-9.44, -3.85, 28.68], [-8.79, 2.26, 28.28], [-12.2, 0.87, 28.18], [-12.21, -4.84, 27.76], [-7.19, 0.73, 44.3], [-5.51, 2.87, 44.41], [-1.75, 3.82, 44.24], [-2.88, 1.64, 44.06], [-1.04, 0.28, 41.89], [-6.76, 0.73, 41.62], [-3.12, 1.59, 41.68], [-5.15, 2.93, 41.43], [-3.28, 1.55, 39.2], [-1.66, 3.76, 39.0], [-5.34, 2.89, 39.0], [-6.41, 0.75, 38.79], [-4.58, -0.61, 36.54], [-2.96, 1.59, 36.34], [-6.64, 0.73, 36.34], [-8.69, 2.06, 36.14], [-6.87, 0.71, 33.88], [-5.24, 2.91, 33.68], [-1.57, 3.78, 33.68], [-2.64, 1.64, 33.48], [-0.79, 0.32, 31.23], [-6.53, 0.77, 31.09], [-2.89, 1.68, 31.05], [-4.97, 3.05, 30.91], [-3.18, 1.8, 28.71], [-0.22, 0.24, 28.19], [-4.07, -0.3, 28.23], [-6.04, 1.03, 27.71], [-14.54, -1.01, 44.3], [-12.87, 1.13, 44.41], [-9.11, 2.08, 44.24], [-10.24, -0.1, 44.06], [-8.4, -1.47, 41.89], [-14.11, -1.01, 41.62], [-10.47, -0.15, 41.68], [-12.5, 1.18, 41.43], [-10.64, -0.19, 39.2], [-9.01, 2.02, 39.0], [-12.7, 1.15, 39.0], [-13.77, -0.99, 38.79], [-11.94, -2.35, 36.54], [-10.32, -0.15, 36.34], [-14.0, -1.01, 36.34], [-0.35, 0.32, 36.14], [-14.22, -1.03, 33.88], [-12.6, 1.17, 33.68], [-8.92, 2.04, 33.68], [-10.0, -0.1, 33.48], [-8.11, -1.51, 31.25], [-13.83, -1.05, 31.01], [-10.17, -0.25, 31.0], [-12.18, 1.04, 30.76], [-10.27, -0.5, 28.55], [-7.74, -1.29, 28.43], [-11.51, -2.66, 28.46], [-13.45, -1.2, 28.15], [-6.21, -2.75, 44.3], [-4.53, -0.61, 44.41], [-0.77, 0.34, 44.24], [-3.86, 5.12, 44.06], [-2.02, 3.76, 41.89], [-5.78, -2.76, 41.62], [-4.1, 5.07, 41.68], [-4.16, -0.56, 41.43], [-4.26, 5.04, 39.2], [-0.68, 0.28, 39.0], [-4.36, -0.59, 39.0], [-5.43, -2.73, 38.79], [-5.56, 2.87, 36.54], [-3.94, 5.07, 36.34], [-5.66, -2.76, 36.34], [-7.71, -1.42, 36.14], [-5.88, -2.78, 33.88], [-4.26, -0.57, 33.68], [-0.59, 0.3, 33.68], [-3.62, 5.12, 33.48], [-1.8, 3.82, 31.26], [-5.56, -2.63, 31.05], [-3.84, 5.19, 31.0], [-3.9, -0.45, 30.8], [-4.05, 5.22, 28.46], [-1.44, 3.72, 28.58], [-5.29, 3.13, 28.49], [-5.29, -2.35, 28.35]], "relaxed_positions_A": [[-7.85, -1.0, 6.79], [-5.89, -2.13, 7.37], [-9.81, 2.83, 7.8], [-7.85, 1.05, 7.93], [-9.81, -0.06, 8.58], [-5.89, -2.62, 9.64], [-7.85, -3.78, 10.27], [-7.85, 1.31, 10.48], [-5.89, -0.53, 10.86], [-7.85, -1.65, 11.5], [-9.81, 2.65, 12.59], [-7.85, 1.53, 13.26], [-5.89, -0.33, 13.52], [-7.85, -2.18, 13.78], [-7.85, 3.65, 14.45], [-7.85, 0.99, 15.56], [-5.89, -0.13, 16.23], [-7.85, -1.99, 16.49], [-7.85, 3.12, 16.75], [-9.81, 1.99, 17.42], [-5.89, -0.66, 18.53], [-7.85, -1.79, 19.19], [-7.85, 3.32, 19.45], [-9.81, 1.46, 19.72], [-7.85, 0.34, 20.38], [-7.81, -2.3, 21.52], [-7.82, 3.51, 22.18], [-9.83, 1.76, 22.48], [-7.79, -0.18, 22.69], [-5.83, -1.31, 23.49], [-7.72, 2.87, 24.44], [-9.87, 1.9, 24.95], [-11.9, 0.47, 25.62], [-5.68, -2.15, 25.74], [-7.74, -3.07, 26.21], [-3.93, -1.0, 6.79], [-3.93, 4.84, 7.37], [-5.88, 2.83, 7.8], [-3.93, 1.05, 7.93], [-5.89, -0.06, 8.58], [-3.92, 4.35, 9.64], [-5.89, 3.18, 10.27], [-3.93, 1.31, 10.48], [-1.96, -0.53, 10.86], [-3.92, -1.65, 11.5], [-5.89, 2.65, 12.59], [-3.92, 1.53, 13.26], [-1.96, -0.33, 13.52], [-5.89, 4.78, 13.78], [-3.92, 3.65, 14.45], [-3.92, 0.99, 15.56], [-1.96, -0.13, 16.23], [-3.92, -1.99, 16.49], [-3.92, 3.12, 16.75], [-5.89, 1.99, 17.42], [-1.96, -0.66, 18.53], [-3.92, -1.79, 19.19], [-3.92, 3.32, 19.45], [-5.89, 1.46, 19.72], [-3.92, 0.34, 20.38], [-5.9, 4.65, 21.49], [-3.94, 3.47, 22.16], [-5.89, 1.58, 22.32], [-3.91, -0.2, 22.67], [-3.95, 5.56, 23.36], [-3.92, 2.71, 24.37], [-5.9, 1.54, 25.28], [-8.04, 0.1, 25.23], [-3.85, 5.0, 25.63], [-5.68, 3.63, 26.24], [-1.96, 5.97, 6.79], [-13.74, -2.13, 7.37], [-1.96, 2.83, 7.8], [-13.74, -5.92, 7.93], [-1.96, -0.06, 8.58], [-13.73, -2.62, 9.64], [-1.96, 3.18, 10.27], [-13.74, -5.66, 10.48], [-13.73, -0.53, 10.86], [-1.96, 5.31, 11.5], [-1.96, 2.65, 12.59], [-13.73, -5.44, 13.26], [-13.73, -0.33, 13.52], [-1.96, 4.78, 13.78], [-13.73, -3.31, 14.45], [-13.73, -5.97, 15.56], [-13.73, -0.13, 16.23], [-1.96, 4.98, 16.49], [-13.73, -3.84, 16.75], [-1.96, 1.99, 17.42], [-13.73, -0.66, 18.53], [-1.96, 5.17, 19.19], [-13.73, -3.65, 19.45], [-1.96, 1.46, 19.72], [-13.73, -6.63, 20.38], [-1.97, 4.61, 21.5], [-13.73, -3.43, 22.17], [-1.91, 1.61, 22.48], [-1.98, 6.77, 22.7], [-13.73, -1.26, 23.37], [-13.74, -3.94, 24.44], [-1.92, 1.85, 25.1], [-3.79, -0.16, 25.69], [-13.8, -1.7, 25.69], [-1.93, 3.91, 26.19], [-11.77, -1.0, 6.79], [-9.82, -2.13, 7.37], [-11.77, -4.13, 7.8], [-11.77, 1.05, 7.93], [-13.73, -0.06, 8.58], [-9.81, -2.62, 9.64], [-11.77, -3.78, 10.27], [-11.77, 1.31, 10.48], [-9.81, -0.53, 10.86], [-11.77, -1.65, 11.5], [-11.77, -4.31, 12.59], [-11.77, 1.53, 13.26], [-9.81, -0.33, 13.52], [-11.77, -2.18, 13.78], [-9.81, -3.31, 14.45], [-11.77, 0.99, 15.56], [-9.81, -0.13, 16.23], [-11.77, -1.99, 16.49], [-9.81, -3.84, 16.75], [-11.77, -4.97, 17.42], [-9.81, -0.66, 18.53], [-11.77, -1.79, 19.19], [-9.81, -3.65, 19.45], [-11.77, -5.5, 19.72], [-11.77, 0.34, 20.38], [-11.8, -2.27, 21.49], [-9.84, -3.37, 22.13], [-11.75, -5.25, 22.36], [-11.84, -0.12, 22.66], [-9.86, -1.21, 23.33], [-9.81, -3.85, 24.39], [-11.8, -4.86, 25.28], [-0.11, 0.03, 25.31], [-9.6, -1.75, 25.58], [-11.68, -2.64, 26.12], [-13.54, -4.53, 44.34], [-11.86, -2.38, 44.45], [-8.1, -1.43, 44.28], [-9.23, -3.61, 44.09], [-9.36, 1.99, 41.92], [-13.11, -4.53, 41.66], [-9.47, -3.66, 41.72], [-11.5, -2.33, 41.47], [-9.64, -3.7, 39.23], [-8.01, -1.49, 39.03], [-11.69, -2.36, 39.03], [-12.77, -4.5, 38.83], [-12.9, 1.1, 36.57], [-9.31, -3.66, 36.37], [-13.0, -4.53, 36.37], [-1.31, 3.78, 36.17], [-13.22, -4.55, 33.92], [-11.6, -2.34, 33.72], [-7.92, -1.47, 33.72], [-8.99, -3.61, 33.51], [-9.07, 1.9, 31.23], [-12.81, -4.67, 31.14], [-9.17, -3.76, 31.04], [-11.27, -2.46, 30.93], [-9.44, -3.89, 28.7], [-8.79, 2.23, 28.31], [-12.2, 0.83, 28.23], [-12.21, -4.9, 27.78], [-7.17, 0.7, 44.34], [-5.49, 2.84, 44.45], [-1.73, 3.79, 44.28], [-2.86, 1.61, 44.09], [-1.02, 0.25, 41.92], [-6.73, 0.7, 41.66], [-3.09, 1.56, 41.72], [-5.12, 2.9, 41.47], [-3.26, 1.52, 39.23], [-1.64, 3.73, 39.03], [-5.32, 2.86, 39.03], [-6.39, 0.72, 38.83], [-4.56, -0.64, 36.57], [-2.94, 1.56, 36.37], [-6.62, 0.7, 36.37], [-8.67, 2.03, 36.17], [-6.84, 0.68, 33.92], [-5.22, 2.88, 33.72], [-1.54, 3.75, 33.72], [-2.62, 1.61, 33.51], [-0.79, 0.29, 31.26], [-6.52, 0.73, 31.12], [-2.88, 1.64, 31.08], [-4.96, 3.01, 30.94], [-3.17, 1.76, 28.72], [-0.21, 0.19, 28.23], [-4.07, -0.34, 28.27], [-6.04, 0.98, 27.71], [-14.52, -1.04, 44.34], [-12.84, 1.1, 44.45], [-9.08, 2.05, 44.28], [-10.21, -0.13, 44.09], [-8.38, -1.5, 41.92], [-14.09, -1.04, 41.66], [-10.45, -0.18, 41.72], [-12.48, 1.16, 41.47], [-10.62, -0.22, 39.23], [-8.99, 1.99, 39.03], [-12.68, 1.12, 39.03], [-13.75, -1.02, 38.83], [-11.92, -2.38, 36.57], [-10.29, -0.18, 36.37], [-13.98, -1.04, 36.37], [-0.33, 0.29, 36.17], [-14.2, -1.06, 33.92], [-12.58, 1.14, 33.72], [-8.9, 2.01, 33.72], [-9.97, -0.13, 33.51], [-8.11, -1.54, 31.27], [-13.83, -1.08, 31.05], [-10.16, -0.28, 31.04], [-12.18, 1.01, 30.77], [-10.28, -0.56, 28.55], [-7.74, -1.34, 28.46], [-11.53, -2.71, 28.5], [-13.46, -1.23, 28.18], [-6.18, -2.78, 44.34], [-4.51, -0.64, 44.45], [-0.74, 0.31, 44.28], [-3.84, 5.09, 44.09], [-2.0, 3.73, 41.92], [-5.75, -2.78, 41.66], [-4.08, 5.04, 41.72], [-4.14, -0.59, 41.47], [-4.24, 5.01, 39.23], [-0.65, 0.25, 39.03], [-4.34, -0.62, 39.03], [-5.41, -2.76, 38.83], [-5.54, 2.84, 36.57], [-3.92, 5.04, 36.37], [-5.64, -2.79, 36.37], [-7.69, -1.45, 36.17], [-5.86, -2.8, 33.92], [-4.24, -0.6, 33.72], [-0.56, 0.27, 33.72], [-3.6, 5.09, 33.51], [-1.79, 3.79, 31.29], [-5.55, -2.66, 31.09], [-3.83, 5.15, 31.04], [-3.9, -0.49, 30.81], [-4.06, 5.18, 28.46], [-1.45, 3.7, 28.61], [-5.3, 3.09, 28.52], [-5.3, -2.4, 28.38]], "largest_force_eV_per_A": 0.044}, "run_times": ["structure search with the learned potential PET-MAD and D3 (252 atoms): 464 s on 16 vCPUs (AMD EPYC).", "r²SCAN+rVV10 potentials and edges of a bulk crystal in our DFT code, 2 runs (4 to 5 atoms): 4 to 6 s each on 16 vCPUs (AMD EPYC).", "HSE06 band edges of a bulk crystal in our DFT code, 2 runs (4 to 5 atoms): 6 to 7 s each on 16 vCPUs (AMD EPYC).", "r²SCAN+rVV10 relaxation of a slab in our DFT code, 3 runs (112 to 252 atoms): 58 to 1,866 s each on 16 vCPUs (AMD EPYC, Intel Xeon).", "r²SCAN+rVV10 single point of a slab in our DFT code (252 atoms): 367 s on 60 vCPUs (Intel Xeon).", "r²SCAN+rVV10 single point of a slab in our DFT code, 2 runs (112 to 140 atoms): 91 to 186 s each on 16 vCPUs (Intel Xeon)."]}